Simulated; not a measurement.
{"property": "segregation of a dopant, solute or vacancy to a planar fault", "host": "ZnO", "host_structure": "wurtzite", "fault": "prismatic stacking fault on (1 1 -2 0), with a shift of 1/2[1 -1 0 1]", "guest": "Li on a site of Zn, at a charge of −1", "series": ["Guests on sites of Zn at the prismatic stacking fault on (1 1 -2 0), with a shift of 1/2[1 -1 0 1] in wurtzite ZnO"], "definition": "A segregation energy is that of the cell with the guest at a site, less that with it at the reference, 12.2 Å from the fault's middle. A negative one means that the fault binds the guest. The cell has a uniform background of opposite charge, and no free carriers. The record is for this charge alone, which needn't be the stable one.", "method": "r²SCAN, with plane waves and PAW, in a fixed periodic cell of 240 sites, in which the faults lie 24 Å apart and the guest 10.4 Å from its images. The learned potential PET-MAD, which knows no charge, relaxed 24 starts, with the guest or its neighbours pushed off each site. r²SCAN relaxed every atom, from each ideal site, shaken and without symmetry. The plane waves faded out smoothly about a cutoff of 540 eV, with Gaussian smearing of 0.01 eV, and energies are taken to zero width. The k-mesh was 2×2×1, shifted off Γ. The DFT code's search for lower electronic states ran on each final structure, and included magnetic ones. HSE06 and PBEsol repeated the main sites as single points on r²SCAN's structures, at 510 and 510 eV. The structures were scaled by 0.999 for PBEsol, which brings the pure host to that functional's own volume. There is no spin–orbit coupling, and no vibration or temperature. Neighbours are listed out to 2.40 Å, or to 1.22 times the nearest one's distance if that is more.", "known_errors": "No segregation energy has been checked against a measurement. Wider or longer cells moved ten guests' energies by 0.003 eV (3%) on average, and at most by 0.019. A search with about three times the starts, and harder shakes, changed one of 32 cases drawn at random by over 0.01 eV: an interstitial H, by 0.08. None of those guests had a lone pair.", "segregation_energy_on_the_site_nearest_the_fault's_middle_eV": {"r2SCAN": -0.039, "HSE06": -0.039, "PBEsol": -0.029}, "agreement": "The methods agree on the sign. They span 0.01, or 28% of their mean size.", "sites": [{"height_ang": 0.93, "segregation_energy_eV": {"r2SCAN": -0.039, "HSE06": -0.039, "PBEsol": -0.029}, "r2SCAN": {"without_the_guest": {"neighbours_ang": "1 O at 1.932, 1 O at 1.970, 1 O at 1.975, 1 O at 2.062", "bader_charge_e": 1.28}, "neighbours_ang": "1 O at 1.937, 1 O at 1.965, 1 O at 1.999, 1 O at 2.107", "move_off_the_site_ang": 0.04, "bader_charge_e": 0.9, "gap_on_a_mesh_that_misses_the_band_edges_eV": 1.82}}, {"height_ang": 2.52, "segregation_energy_eV": {"r2SCAN": 0.041, "HSE06": 0.042, "PBEsol": 0.037}, "r2SCAN": {"without_the_guest": {"neighbours_ang": "1 O at 1.936, 1 O at 1.971, 2 O at 1.976", "bader_charge_e": 1.3}, "neighbours_ang": "1 O at 1.922, 1 O at 1.958, 1 O at 1.964, 1 O at 1.989", "move_off_the_site_ang": 0.03, "bader_charge_e": 0.89, "gap_on_a_mesh_that_misses_the_band_edges_eV": 1.87}}, {"height_ang": 4.15, "segregation_energy_eV": {"r2SCAN": -0.002}, "r2SCAN": {"without_the_guest": {"neighbours_ang": "2 O at 1.970, 2 O at 1.975", "bader_charge_e": 1.29}, "neighbours_ang": "2 O at 1.973, 2 O at 1.977", "move_off_the_site_ang": 0.03, "bader_charge_e": 0.89, "gap_on_a_mesh_that_misses_the_band_edges_eV": 1.88}}, {"height_ang": -5.77, "segregation_energy_eV": {"r2SCAN": 0.008}, "r2SCAN": {"without_the_guest": {"neighbours_ang": "3 O at 1.970, 1 O at 1.979", "bader_charge_e": 1.29}, "neighbours_ang": "3 O at 1.973, 1 O at 1.978", "move_off_the_site_ang": 0.03, "bader_charge_e": 0.89, "gap_on_a_mesh_that_misses_the_band_edges_eV": 1.91}}, {"height_ang": 10.62, "segregation_energy_eV": {"r2SCAN": 0.0}, "r2SCAN": {"without_the_guest": {"neighbours_ang": "3 O at 1.971, 1 O at 1.979", "bader_charge_e": 1.29}, "neighbours_ang": "3 O at 1.974, 1 O at 1.977", "move_off_the_site_ang": 0.03, "bader_charge_e": 0.89, "gap_on_a_mesh_that_misses_the_band_edges_eV": 1.94}}, {"height_ang": 12.24, "role": "the reference", "stands_at_eV": 0.0, "r2SCAN": {"without_the_guest": {"neighbours_ang": "3 O at 1.971, 1 O at 1.979", "bader_charge_e": 1.29}, "neighbours_ang": "4 O at 1.975", "move_off_the_site_ang": 0.03, "bader_charge_e": 0.89, "gap_on_a_mesh_that_misses_the_band_edges_eV": 1.95}}], "clean_fault_r2SCAN": {"energy_mJ_per_m2": 522, "expansion_along_the_normal_ang": 0.215, "volume_for_each_site_ang3": 11.92}, "perfect_crystal_r2SCAN": {"space_group": "P6_3mc (186)", "unstrained_cell_to_which_the_indices_refer": {"a_ang": 3.236, "b_ang": 3.236, "c_ang": 5.212, "alpha": 90.0, "beta": 90.0, "gamma": 120.0}, "bulk_modulus_at_fixed_shape_and_sites_GPa": 150, "unstrained_gap_eV": 1.26}, "structures_r2SCAN": {"about": "The atoms are those nearest the guest, in Å from it, with z along the fault's normal.", "cell_ang": [[10.423, 0.0, 0.0], [0.0, 11.208, 0.0], [-2.606, 0.0, 24.482]], "at_a_height_of_0.93_ang": ["Li 0.000 0.000 0.000", "O 0.608 0.903 1.601", "O -1.965 0.032 -0.011", "O 0.640 0.053 -1.893", "O 0.668 -1.998 -0.025", "Zn -0.004 -1.835 -1.835", "Zn 2.537 0.912 1.550", "Zn -0.012 2.725 1.559", "Zn -2.580 0.914 1.550", "Zn -2.555 0.053 -1.848", "Zn -0.027 -0.017 3.164", "Zn 2.568 0.027 -1.859", "Zn -2.571 -1.872 0.011", "Zn -0.014 -2.796 1.555", "Zn 2.591 -1.897 -0.007", "O 3.283 0.051 -0.013", "O -1.975 -1.939 -1.883", "Zn -0.012 0.923 -3.446"], "at_the_reference": ["Li 0.000 0.000 0.000", "O 0.629 -1.869 0.000", "O -1.975 -0.004 0.000", "O 0.628 0.937 1.622", "O 0.628 0.937 -1.622", "Zn -2.564 0.914 1.585", "Zn -2.564 0.914 -1.586", "Zn 2.562 0.919 1.590", "Zn 2.562 0.919 -1.590", "Zn -2.563 -1.838 0.000", "Zn 2.564 -1.844 0.000", "Zn -0.001 0.005 -3.183", "Zn -0.001 0.005 3.183", "Zn 0.003 -2.768 -1.584", "Zn 0.004 2.761 -1.597", "Zn 0.003 -2.768 1.585", "Zn 0.004 2.761 1.597", "O 3.274 -0.004 0.000"]}, "run_times": ["r²SCAN relaxation of the perfect crystal, in the DFT code (4 atoms): 13 s on 8 vCPUs (AMD EPYC).", "a search of a boundary's structures on the learned potential PET-MAD (60 atoms): 88 s on 16 vCPUs (AMD EPYC).", "r²SCAN relaxation of a fault, with single points of it and of the perfect crystal, in the DFT code (60 atoms): 965 s on 16 vCPUs (Intel Xeon).", "a search of a guest's sites and forms on the learned potential PET-MAD (240 atoms): 117 s on 16 vCPUs (AMD EPYC).", "r²SCAN runs of the wide cell without a guest, in the DFT code, 2 runs (240 atoms): 48 to 194 s each on 16 vCPUs (AMD EPYC, Intel Xeon).", "r²SCAN relaxation and single point of a guest at one site, in the DFT code, 6 runs (240 atoms): 444 to 2,371 s each on 16 vCPUs (AMD EPYC, Intel Xeon).", "HSE06 single points on r²SCAN's structures, in the DFT code (240 atoms): 4,615 s on 32 vCPUs (Intel Xeon).", "PBEsol search for the perfect crystal's volume, in the DFT code (4 atoms): 4 s on 8 vCPUs (AMD EPYC).", "PBEsol single points on r²SCAN's structures, in the DFT code, 3 runs (240 atoms): 203 to 303 s each on 16 vCPUs (AMD EPYC, AMD EPYC 9755, Intel Xeon)."]}